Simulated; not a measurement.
{"material": "HfRh3", "structure_type": "space group Pm-3m", "space_group": "Pm-3m (221)", "method": "Plane-wave PAW DFT, on a perfect, fully ordered crystal. r²SCAN, PBEsol and RPBE each relaxed it at 0 K within its space group, and searched its primitive cell for a lower electronic or magnetic state. Each keeps its own lattice. The main method is r²SCAN, whose lattice and moments any further method takes, with no such search. Spin–orbit coupling is left out unless it's named. The values are thermal means at 295 K over the interpolated bands' Fermi surface, of both spins. ρλ is the resistivity times the mean free path if every state has the same path, and at equal specularity and reflection a lower one usually means that walls and grain boundaries cost less. Its mean is that of the mean conductivity. The ballistic conductance is per area of the named plane. Sheets are counted in the double-zone scheme where the space group sticks bands together. These values have no lab check of their own.", "conventional_cell_by_method": {"r²SCAN": {"a_A": 3.9162}, "PBEsol": {"a_A": 3.8951}, "RPBE": {"a_A": 3.9724}}, "primitive_cell_in_r²SCAN": {"vectors_A": [[3.9162, 0.0, 0.0], [0.0, 3.9162, 0.0], [0.0, 0.0, 3.9162]], "fractional_sites": [["Hf", 0.0, 0.0, 0.0], ["Rh", 0.0, 0.5, 0.5], ["Rh", 0.5, 0.0, 0.5], ["Rh", 0.5, 0.5, 0.0]]}, "by_method": {"r²SCAN": {"rho_lambda_1e-16_ohm_m2": 7.42, "ballistic_conductance_1e15_S_m2": {"(001)": 0.991, "(110)": 1.0, "(111)": 1.03, "mean over all planes": 1.01}, "area_of_both_spins_per_A2": 41.2, "mean_speed_1e5_m_s": 5.73, "states_per_eV_and_atom": 0.788}, "PBEsol": {"rho_lambda_1e-16_ohm_m2": 7.1, "ballistic_conductance_1e15_S_m2": {"(001)": 1.05, "(110)": 1.05, "(111)": 1.07, "mean over all planes": 1.06}, "area_of_both_spins_per_A2": 43.1, "mean_speed_1e5_m_s": 5.38, "states_per_eV_and_atom": 0.88}, "RPBE": {"rho_lambda_1e-16_ohm_m2": 7.44, "ballistic_conductance_1e15_S_m2": {"(001)": 0.995, "(110)": 0.999, "(111)": 1.02, "mean over all planes": 1.01}, "area_of_both_spins_per_A2": 41.1, "mean_speed_1e5_m_s": 5.08, "states_per_eV_and_atom": 0.959}, "r²SCAN with spin–orbit coupling": {"rho_lambda_1e-16_ohm_m2": 7.49, "ballistic_conductance_1e15_S_m2": {"(001)": 0.985, "(110)": 0.991, "(111)": 1.02, "mean over all planes": 1.0}, "area_of_both_spins_per_A2": 40.8, "mean_speed_1e5_m_s": 5.6, "states_per_eV_and_atom": 0.804}, "LAK": {"rho_lambda_1e-16_ohm_m2": 7.52, "ballistic_conductance_1e15_S_m2": {"(001)": 0.971, "(110)": 0.989, "(111)": 1.02, "mean over all planes": 0.998}, "area_of_both_spins_per_A2": 40.7, "mean_speed_1e5_m_s": 5.87, "states_per_eV_and_atom": 0.755}, "TASK": {"rho_lambda_1e-16_ohm_m2": 7.25, "ballistic_conductance_1e15_S_m2": {"(001)": 1.0, "(110)": 1.03, "(111)": 1.06, "mean over all planes": 1.03}, "area_of_both_spins_per_A2": 42.2, "mean_speed_1e5_m_s": 5.91, "states_per_eV_and_atom": 0.794}, "HSE06": {"rho_lambda_1e-16_ohm_m2": 8.06, "ballistic_conductance_1e15_S_m2": {"(001)": 0.884, "(110)": 0.922, "(111)": 0.96, "mean over all planes": 0.93}, "area_of_both_spins_per_A2": 37.9, "mean_speed_1e5_m_s": 7.02, "states_per_eV_and_atom": 0.576}}, "mean_rho_lambda": {"range_across_methods_as_percent_of_their_mean": 13.0, "over_copper's_in_the_same_functional": {"r²SCAN": 1.13, "PBEsol": 1.09, "RPBE": 1.07, "r²SCAN with spin–orbit coupling": 1.14, "LAK": 1.14, "TASK": 1.1, "HSE06": 1.22}}, "sheets_in_r²SCAN_at_0_K_with_at_least_1_percent_of_the_area": [{"copies": 1, "form": "closed, around holes", "percent_of_the_area": 33.0, "mean_speed_1e5_m_s": 4.8}, {"copies": 1, "form": "closed, around holes", "percent_of_the_area": 13.0, "mean_speed_1e5_m_s": 4.37}, {"copies": 1, "form": "closed, around holes", "percent_of_the_area": 12.0, "mean_speed_1e5_m_s": 5.47}, {"copies": 1, "form": "closed, around holes", "percent_of_the_area": 6.8, "mean_speed_1e5_m_s": 8.46}, {"copies": 3, "form": "closed, around electrons", "percent_of_the_area": 20.0, "mean_speed_1e5_m_s": 5.1}, {"copies": 1, "form": "closed, around holes", "percent_of_the_area": 5.9, "mean_speed_1e5_m_s": 9.29}, {"copies": 1, "form": "closed, around holes", "percent_of_the_area": 4.3, "mean_speed_1e5_m_s": 8.89}, {"copies": 1, "form": "closed, around holes", "percent_of_the_area": 2.4, "mean_speed_1e5_m_s": 8.1}, {"copies": 1, "form": "closed, around holes", "percent_of_the_area": 2.3, "mean_speed_1e5_m_s": 8.76}], "percent_of_the_projected_states_within_0.1_eV_of_the_Fermi_level_in_r²SCAN": {"Hf s": 9, "Hf p": 1, "Hf d": 18, "Rh s": 4, "Rh p": 5, "Rh d": 64}, "run_times": ["r²SCAN relaxation of the crystal, with a search for lower electronic states, in the DFT code (4 atoms): 25 s on 32 vCPUs (AMD EPYC).", "PBEsol relaxation of the crystal, with a search for lower electronic states, in the DFT code (4 atoms): 40 s on 32 vCPUs (Intel Xeon).", "RPBE relaxation of the crystal, with a search for lower electronic states, in the DFT code (4 atoms): 40 s on 32 vCPUs (Intel Xeon).", "r²SCAN Fermi surface, in the DFT code (4 atoms): 12 s on 16 vCPUs (Intel Xeon Platinum 8488C).", "PBEsol Fermi surface, in the DFT code (4 atoms): 11 s on 16 vCPUs (Intel Xeon Platinum 8488C).", "RPBE Fermi surface, in the DFT code (4 atoms): 8 s on 16 vCPUs (Intel Xeon Platinum 8488C).", "r²SCAN with spin–orbit coupling Fermi surface, in the DFT code (4 atoms): 26 s on 16 vCPUs (Intel Xeon Platinum 8488C).", "LAK Fermi surface, in the DFT code (4 atoms): 15 s on 16 vCPUs (Intel Xeon Platinum 8488C).", "TASK Fermi surface, in the DFT code (4 atoms): 13 s on 16 vCPUs (Intel Xeon Platinum 8488C).", "HSE06 Fermi surface, in the DFT code (4 atoms): 34 s on 16 vCPUs (Intel Xeon Platinum 8488C)."]}